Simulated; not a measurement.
{"material": "P-4m2 AlInAs₂(100) [zincblende (110)] on Pnma SnS(100)", "family": "junctions of semiconductors and insulators", "design": {"substrate": "SnS", "film": "AlInAs2", "fit": 1}, "method": "One abrupt interface between two stoichiometric slabs in vacuum, at 0 K, with the film strained to the substrate. Indices are on the axes of each space group's standard setting. Each crystal was relaxed beforehand in r²SCAN+rVV10 in VASP. The learned potential PET-MAD ranked its faces and endings, and with D3 chose the arrangement, and but for magnetic metals and some other magnets set the film's thinning and inner displacements and each slab's far face, which DFT holds as they are. r²SCAN+rVV10 in our DFT code (PAW, 480 eV, dipole correction) relaxed up to 6 Å on each side of the interface, and the same atoms of each slab alone, for up to three pairs of endings. The values are those of the pair with the highest work of separation less the cost of its two cuts, which is the potential's less what the bare slabs gain in DFT. Band edges are those of the unstrained bulk crystals in HSE06, plus any spin–orbit shift, lined up by the atoms' potentials in each slab's middle, and followed to the interface along any field there. The spin–orbit shifts of SnS and AlInAs₂ are from r²SCAN in VASP.", "check_against_measurements": {"summary": "The valence offsets were compared with published measurements on 103 pairs, whatever face was measured, and the conduction offsets on 40, many of them derived from measured gaps. They were 0.91 and 0.93 eV off (root mean square). Half of the valence offsets were within 0.38 eV, but 19 missed by over 1 eV, and the worst by 3.9 eV. Sorted afterwards, those with a face that is said to be made neutral by a partly filled plane, or with a warning of a field, did no better than predicting no change, and those with a gap of over 6 eV were about 1.2 eV off. The work and the dipole are unchecked. About a fifth of the library was added after this comparison: most of its magnets, ordered alloys and semimetals, every crystal of over 24 atoms, and those with Pr, Nd or a noble gas.", "properties": {"valence offset": {"bar": "missed, with a mean error in a change of 0.92 eV, against a bar of 0.35 and 1.76 for predicting no change", "least_change_taken_as_resolved": "0.95 eV"}, "conduction offset": {"bar": "missed, with a mean error in a change of 0.70 eV, against a bar of 0.35 and 1.42 for predicting no change", "least_change_taken_as_resolved": "0.95 eV"}}}, "warnings": ["Under this face, AlInAs₂'s ordered cell has planes with unlike shares of In and Al, where a random alloy's are alike. So its bare levels and the values belong to this ordering and ending, and needn't be the alloy's.", "AlInAs₂ is a small ordered cell, which stands for a crystal whose mixed atoms are usually disordered. Its gap and band edges may differ from a random one's by a few tenths of an eV.", "Nothing tests how far the two crystals would react in time, or whether this interface could be grown. Other faces, endings or oxygen contents can give very different values."], "caution": "Some of these results are doubtful; see the notes after them.", "substrate": {"formula": "SnS", "space_group": "Pnma", "lattice_lengths_A": [11.164, 3.962, 4.426], "face": "(100)", "cells_in_the_ending": 1, "outer_planes_before_relaxing": "Sn, S at 0.3 Å, S at 2.6 Å, Sn at 2.9 Å", "on_the_relaxed_bare_face": "each element's outermost atom lies at a depth of 0.0 Å for Sn and 0.4 Å for S", "hse06_gap_eV": 1.13, "r2scan_rvv10_gap_without_spin_orbit_coupling_eV": 1.05, "spin_orbit_coupling_included": true, "bare_ionisation_energy_eV": 4.7, "bare_electron_affinity_eV": 3.57}, "film": {"formula": "AlInAs2", "space_group": "P-4m2", "lattice_lengths_A": [4.14, 4.14, 5.898], "face": "(100)", "cells_in_the_ending": 1, "outer_planes_before_relaxing": "AlAs, InAs at 2.1 Å", "on_the_relaxed_bare_face": "each element's outermost atom lies at a depth of 0.0 Å for As, 0.8 Å for Al and 2.3 Å for In", "note": "The lattice lengths are the unstrained crystal's, and the bare levels the strained film's.", "hse06_gap_eV": 1.4, "r2scan_rvv10_gap_without_spin_orbit_coupling_eV": 1.22, "spin_orbit_coupling_included": true, "bare_ionisation_energy_eV": 5.36, "bare_electron_affinity_eV": 3.96}, "fit": "3 cells of AlInAs₂(100) on 4 of SnS(100), with [010] along [010], in 70.1 Å² and 136 atoms; the film is strained by +0.1% and −4.3% in the plane and +1.1% along its normal", "values": {"valence_offset_eV": 0.26, "conduction_offset_eV": 0.52, "work_of_separation_J_per_m2": 0.45, "shortest_distance_across_A": 2.26, "interface_dipole_eV": 0.91, "alignment": "staggered (type II), with the lower conduction edge in SnS and the higher valence edge in AlInAs₂"}, "standard_errors": {}, "definitions": {"valence_offset_eV": "The film's valence edge less the substrate's.", "conduction_offset_eV": "The film's conduction edge less the substrate's.", "work_of_separation_J_per_m2": "The energy to part the interface into two relaxed slabs, with the film still strained.", "shortest_distance_across_A": "The shortest distance between an atom of the substrate and one of the film.", "interface_dipole_eV": "How far joining raises the film's levels against the substrate's, from where a common vacuum level puts them."}, "search": ["the learned potential PET-MAD, with D3's dispersion, relaxed 32 placings of 2 pairs of endings, and has a work of separation of 0.46 J/m² for this one", "SnS ends, before relaxing and in one cell of its face, in Sn, S at 0.3 Å, S at 2.6 Å, Sn at 2.9 Å", "AlInAs₂ ends, before relaxing and in one cell of its face, in AlAs, InAs at 2.1 Å", "AlInAs₂'s indices are on its ordered cell's axes, and its (100) is the (110) face of its parent zincblende"], "other_endings": ["in the same DFT with AlInAs₂ ending in InAs, AlAs at 2.1 Å, which ranks 0.10 J/m² behind: valence offset −0.15 eV, conduction offset +0.12 eV, dipole +0.39 eV and work of separation 0.35 J/m², with a bare ionisation energy of 5.24 eV for AlInAs₂ and In–Sn nearest across (its joined cell's furthest atom, of In, moved 0.62 Å)"], "bonding": "shortest distance across 2.26 Å (Al–S, the film's atom first); contacts within 1.17 times their covalent radii and 0.7 Å of both atoms' shortest: Al–S 2.9 per nm² at 2.26–2.31 Å, As–Sn 2.9 per nm² at 2.70–2.83 Å", "structure": {"cell_A": [[3.962, 0.0, 0.0], [0.0, 17.704, 0.0], [0.0, 0.0, 60.48]], "symbols": "Sn S S Sn Sn S S Sn Sn S S Sn Sn S S Sn Sn S S Sn Sn S S Sn Sn S S Sn Sn S S Sn Sn S S Sn Sn S S Sn Sn S S Sn Sn S S Sn Sn S S Sn Sn S S Sn Sn S S Sn Sn S S Sn In As Al As In As Al As In As Al As In As Al As In As Al As In As Al As In As Al As In As Al As In As Al As In As Al As In As Al As In As Al As In As Al As In As Al As In As Al As In As Al As In As Al As In As Al As", "substrate_atoms": 64, "positions_from_the_learned_potential_A": [[2.97, 3.97, 7.23], [0.99, 2.23, 7.59], [2.96, 4.43, 9.79], [0.98, 1.74, 10.14], [2.97, 2.77, 12.84], [0.99, 0.07, 13.18], [2.97, 2.28, 15.43], [0.99, 0.56, 15.77], [2.97, 3.87, 18.42], [0.99, 2.14, 18.76], [2.97, 4.36, 21.01], [0.99, 1.66, 21.35], [2.98, 3.04, 23.56], [0.99, 0.26, 24.19], [3.0, 2.85, 28.39], [1.02, 1.24, 27.71], [2.97, 8.39, 7.23], [0.99, 6.66, 7.59], [2.96, 8.86, 9.79], [0.98, 6.16, 10.14], [2.97, 7.2, 12.84], [0.99, 4.5, 13.18], [2.97, 6.71, 15.43], [0.99, 4.98, 15.77], [2.97, 8.3, 18.42], [0.99, 6.57, 18.76], [2.97, 8.78, 21.01], [0.99, 6.08, 21.35], [2.99, 7.3, 24.04], [1.0, 4.58, 24.17], [2.99, 6.97, 26.64], [1.01, 5.26, 27.07], [2.97, 12.82, 7.23], [0.99, 11.09, 7.59], [2.96, 13.29, 9.79], [0.98, 10.59, 10.14], [2.97, 11.62, 12.84], [0.99, 8.92, 13.18], [2.97, 11.13, 15.43], [0.99, 9.41, 15.77], [2.97, 12.72, 18.42], [0.99, 11.0, 18.76], [2.97, 13.21, 21.01], [0.99, 10.51, 21.35], [2.99, 11.9, 23.99], [1.01, 9.01, 24.33], [2.99, 11.19, 26.56], [1.01, 9.45, 26.91], [2.97, 17.25, 7.23], [0.99, 15.51, 7.59], [2.96, 0.01, 9.79], [0.98, 15.02, 10.14], [2.97, 16.05, 12.84], [0.99, 13.35, 13.18], [2.97, 15.56, 15.43], [0.99, 13.83, 15.77], [2.97, 17.15, 18.42], [0.99, 15.42, 18.76], [2.97, 17.63, 21.01], [0.99, 14.93, 21.35], [2.98, 16.41, 23.66], [1.0, 13.58, 24.37], [2.99, 15.18, 27.93], [1.01, 13.46, 27.31], [1.01, 13.56, 52.57], [3.0, 9.1, 53.25], [3.0, 10.16, 51.04], [1.02, 11.57, 50.95], [1.02, 13.13, 48.84], [3.0, 8.9, 48.89], [3.0, 10.16, 46.78], [1.01, 11.56, 46.78], [1.01, 13.11, 44.68], [2.99, 8.87, 44.69], [3.0, 10.16, 42.59], [1.01, 11.56, 42.59], [1.01, 13.11, 40.5], [2.99, 8.87, 40.5], [3.0, 10.16, 38.4], [1.01, 11.56, 38.4], [1.01, 13.11, 36.31], [2.99, 8.87, 36.31], [3.0, 10.18, 34.26], [1.01, 11.58, 34.18], [1.02, 13.13, 32.06], [3.0, 8.83, 32.19], [2.99, 10.56, 30.53], [1.01, 11.69, 29.81], [1.01, 7.66, 52.57], [3.0, 3.2, 53.25], [3.0, 4.26, 51.04], [1.02, 5.67, 50.95], [1.02, 7.23, 48.84], [3.0, 3.0, 48.89], [3.0, 4.26, 46.78], [1.01, 5.66, 46.78], [1.01, 7.21, 44.68], [2.99, 2.97, 44.69], [3.0, 4.26, 42.59], [1.01, 5.66, 42.59], [1.01, 7.21, 40.5], [2.99, 2.97, 40.5], [3.0, 4.26, 38.4], [1.01, 5.66, 38.4], [1.01, 7.21, 36.31], [2.99, 2.97, 36.31], [2.99, 4.3, 34.26], [1.01, 5.7, 34.19], [1.02, 7.15, 31.99], [3.0, 2.95, 32.25], [3.0, 4.26, 30.22], [1.02, 5.65, 29.88], [1.01, 1.76, 52.57], [3.0, 15.0, 53.25], [3.0, 16.06, 51.04], [1.02, 17.47, 50.95], [1.02, 1.33, 48.84], [3.0, 14.8, 48.89], [3.0, 16.06, 46.78], [1.01, 17.46, 46.78], [1.01, 1.31, 44.68], [2.99, 14.77, 44.69], [3.0, 16.06, 42.59], [1.01, 17.46, 42.59], [1.01, 1.31, 40.5], [2.99, 14.77, 40.5], [3.0, 16.06, 38.4], [1.01, 17.46, 38.4], [1.01, 1.31, 36.31], [2.99, 14.77, 36.31], [3.0, 16.05, 34.21], [1.02, 17.44, 34.23], [1.02, 1.31, 32.15], [3.0, 14.79, 32.08], [3.0, 16.13, 29.98], [1.01, 17.53, 30.01]], "relaxed_positions_A": [[2.97, 3.97, 7.23], [0.99, 2.23, 7.59], [2.96, 4.43, 9.79], [0.98, 1.74, 10.14], [2.97, 2.77, 12.84], [0.99, 0.07, 13.18], [2.97, 2.28, 15.43], [0.99, 0.56, 15.77], [2.97, 3.87, 18.42], [0.99, 2.14, 18.76], [2.97, 4.36, 21.01], [0.99, 1.66, 21.35], [2.98, 3.05, 23.53], [0.99, 0.26, 24.18], [3.0, 2.84, 28.38], [1.02, 1.22, 27.71], [2.97, 8.39, 7.23], [0.99, 6.66, 7.59], [2.96, 8.86, 9.79], [0.98, 6.16, 10.14], [2.97, 7.2, 12.84], [0.99, 4.5, 13.18], [2.97, 6.71, 15.43], [0.99, 4.98, 15.77], [2.97, 8.3, 18.42], [0.99, 6.57, 18.76], [2.97, 8.78, 21.01], [0.99, 6.08, 21.35], [2.98, 7.28, 24.02], [1.0, 4.58, 24.17], [2.99, 6.94, 26.6], [1.01, 5.24, 27.07], [2.97, 12.82, 7.23], [0.99, 11.09, 7.59], [2.96, 13.29, 9.79], [0.98, 10.59, 10.14], [2.97, 11.62, 12.84], [0.99, 8.92, 13.18], [2.97, 11.13, 15.43], [0.99, 9.41, 15.77], [2.97, 12.72, 18.42], [0.99, 11.0, 18.76], [2.97, 13.21, 21.01], [0.99, 10.51, 21.35], [2.98, 11.9, 24.0], [1.0, 8.98, 24.34], [2.99, 11.17, 26.55], [1.0, 9.43, 26.93], [2.97, 17.25, 7.23], [0.99, 15.51, 7.59], [2.96, 0.01, 9.79], [0.98, 15.02, 10.14], [2.97, 16.05, 12.84], [0.99, 13.35, 13.18], [2.97, 15.56, 15.43], [0.99, 13.83, 15.77], [2.97, 17.15, 18.42], [0.99, 15.42, 18.76], [2.97, 17.63, 21.01], [0.99, 14.93, 21.35], [2.97, 16.42, 23.63], [1.0, 13.58, 24.38], [2.99, 15.2, 27.92], [1.01, 13.47, 27.32], [1.01, 13.56, 52.59], [3.0, 9.11, 53.28], [3.0, 10.17, 51.06], [1.02, 11.57, 50.97], [1.02, 13.13, 48.86], [3.0, 8.9, 48.91], [3.0, 10.17, 46.8], [1.02, 11.56, 46.8], [1.01, 13.11, 44.71], [3.0, 8.87, 44.71], [3.0, 10.17, 42.61], [1.02, 11.56, 42.61], [1.01, 13.11, 40.52], [3.0, 8.87, 40.52], [3.0, 10.17, 38.43], [1.02, 11.56, 38.43], [1.01, 13.11, 36.33], [3.0, 8.87, 36.33], [3.0, 10.18, 34.27], [1.01, 11.6, 34.2], [1.02, 13.14, 32.07], [3.0, 8.83, 32.21], [2.99, 10.56, 30.55], [1.01, 11.7, 29.82], [1.01, 7.66, 52.59], [3.0, 3.21, 53.28], [3.0, 4.27, 51.06], [1.02, 5.67, 50.97], [1.02, 7.23, 48.86], [3.0, 3.0, 48.91], [3.0, 4.27, 46.8], [1.02, 5.66, 46.8], [1.01, 7.21, 44.71], [3.0, 2.97, 44.71], [3.0, 4.27, 42.61], [1.02, 5.66, 42.61], [1.01, 7.21, 40.52], [3.0, 2.97, 40.52], [3.0, 4.27, 38.43], [1.02, 5.66, 38.43], [1.01, 7.21, 36.33], [3.0, 2.97, 36.33], [3.0, 4.3, 34.28], [1.01, 5.71, 34.2], [1.01, 7.16, 31.99], [3.0, 2.95, 32.26], [3.0, 4.25, 30.21], [1.02, 5.66, 29.87], [1.01, 1.76, 52.59], [3.0, 15.01, 53.28], [3.0, 16.07, 51.06], [1.02, 17.47, 50.97], [1.02, 1.33, 48.86], [3.0, 14.8, 48.91], [3.0, 16.07, 46.8], [1.02, 17.46, 46.8], [1.01, 1.31, 44.71], [3.0, 14.77, 44.71], [3.0, 16.07, 42.61], [1.02, 17.46, 42.61], [1.01, 1.31, 40.52], [3.0, 14.77, 40.52], [3.0, 16.07, 38.43], [1.02, 17.46, 38.43], [1.01, 1.31, 36.33], [3.0, 14.77, 36.33], [3.0, 16.06, 34.23], [1.01, 17.45, 34.24], [1.01, 1.31, 32.16], [3.0, 14.8, 32.09], [2.99, 16.13, 29.98], [1.01, 17.54, 30.03]], "largest_force_eV_per_A": 0.02}, "notes_on_the_results": {"warnings": ["The joined cell has rearranged, moving an atom of S in SnS by 1.9 Å, and another search could end elsewhere.", "The comparison with measurements had no search of the whole zone, and took every spin–orbit shift from r²SCAN, so it doesn't test how the edges of SnS are found here."]}, "run_times": ["structure search with the learned potential PET-MAD and D3 (136 atoms): 177 s on 16 vCPUs (AMD EPYC).", "r²SCAN+rVV10 potentials and edges of a bulk crystal in our DFT code, 2 runs (4 to 8 atoms): 4 to 8 s each on 16 vCPUs (AMD EPYC, Intel Xeon).", "HSE06 band edges of a bulk crystal in our DFT code, 2 runs (4 to 8 atoms): 7 to 20 s each on 16 vCPUs (AMD EPYC, Intel Xeon).", "r²SCAN+rVV10 relaxation of a slab in our DFT code, 5 runs (64 to 136 atoms): 105 to 296 s each on 16 vCPUs (Intel Xeon).", "r²SCAN+rVV10 single point of a slab in our DFT code, 5 runs (64 to 136 atoms): 89 to 416 s each on 16 vCPUs (Intel Xeon).", "HSE06 band edges of SnS, at listed points and over the zone, in our DFT code (8 atoms): 13 s on 16 vCPUs (AMD EPYC).", "HSE06 band edges of AlInAs₂, at listed points and over the zone, in our DFT code (4 atoms): 10 s on 16 vCPUs (AMD EPYC)."]}